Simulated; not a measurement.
{"material": "Pnma BaSi₂O₅(100) on P6₃/mmc MoSe₂(0001)", "family": "junctions of semiconductors and insulators", "design": {"substrate": "MoSe2", "film": "BaSi2O5", "fit": 1}, "method": "One abrupt interface between two stoichiometric slabs in vacuum, at 0 K, with the film strained to the substrate. Indices are on the axes of each space group's standard setting. Each crystal was relaxed beforehand in r²SCAN+rVV10 in VASP. The learned potential PET-MAD ranked its faces and endings, and with D3 chose the arrangement, and but for magnetic metals and some other magnets set the film's thinning and inner displacements and each slab's far face, which DFT holds as they are. r²SCAN+rVV10 in our DFT code (PAW, 480 eV, dipole correction) relaxed up to 6 Å on each side of the interface, and the same atoms of each slab alone, for up to three pairs of endings. The values are those of the pair with the highest work of separation less the cost of its two cuts, which is the potential's less what the bare slabs gain in DFT. Band edges are those of the unstrained bulk crystals in HSE06, plus any spin–orbit shift from r²SCAN in VASP, lined up by the atoms' potentials in each slab's middle, and followed to the interface along any field there.", "check_against_measurements": {"summary": "The valence offsets were compared with published measurements on 103 pairs, whatever face was measured, and the conduction offsets on 40, many of them derived from measured gaps. They were 0.91 and 0.93 eV off (root mean square). Half of the valence offsets were within 0.38 eV, but 19 missed by over 1 eV, and the worst by 3.9 eV. Sorted afterwards, those with a face that is said to be made neutral by a partly filled plane, or with a warning of a field, did no better than predicting no change, and those with a gap of over 6 eV were about 1.2 eV off. The work and the dipole are unchecked. About a fifth of the library was added after this comparison: most of its magnets, ordered alloys and semimetals, every crystal of over 24 atoms, and those with Pr, Nd or a noble gas.", "properties": {"valence offset": {"bar": "missed, with a mean error in a change of 0.92 eV, against a bar of 0.35 and 1.76 for predicting no change", "least_change_taken_as_resolved": "0.95 eV"}, "conduction offset": {"bar": "missed, with a mean error in a change of 0.70 eV, against a bar of 0.35 and 1.42 for predicting no change", "least_change_taken_as_resolved": "0.95 eV"}}}, "warnings": ["Only those faces of BaSi₂O₅ that have small cells were tried, so it may have one of lower energy.", "Nothing tests how far the two crystals would react in time, or whether this interface could be grown. Other faces, endings or oxygen contents can give very different values."], "substrate": {"formula": "MoSe2", "space_group": "P6_3/mmc", "lattice_lengths_A": [3.31, 3.31, 13.126], "face": "(0001)", "cells_in_the_ending": 1, "outer_planes_before_relaxing": "Se, Mo at 1.7 Å", "on_the_relaxed_bare_face": "each element's outermost atom lies at a depth of 0.0 Å for Se and 1.7 Å for Mo", "hse06_gap_eV": 1.4, "r2scan_rvv10_gap_without_spin_orbit_coupling_eV": 1.0, "spin_orbit_coupling_included": true, "bare_ionisation_energy_eV": 5.4, "bare_electron_affinity_eV": 4.0}, "film": {"formula": "BaSi2O5", "space_group": "Pnma", "lattice_lengths_A": [13.518, 7.658, 4.581], "face": "(100)", "cells_in_the_ending": 1, "outer_planes_before_relaxing": "Ba, O₂ at 0.6 Å, Si₂O at 1.8 Å, O₂ at 2.4 Å", "on_the_relaxed_bare_face": "each element's outermost atom lies at a depth of 0.0 Å for Ba, 0.4 Å for O and 1.7 Å for Si", "note": "The lattice lengths are the unstrained crystal's, and the bare levels the strained film's.", "hse06_gap_eV": 6.68, "r2scan_rvv10_gap_without_spin_orbit_coupling_eV": 5.45, "spin_orbit_coupling_included": true, "bare_ionisation_energy_eV": 5.86, "bare_electron_affinity_eV": -0.82}, "fit": "2 cells of BaSi₂O₅(100) on 7 of MoSe₂(0001), with [011] along [5-4-10], in 66.4 Å² and 180 atoms; the film is strained by −1.0% and −4.4% in the plane and +2.3% along its normal", "values": {"valence_offset_eV": -0.7, "conduction_offset_eV": 4.57, "work_of_separation_J_per_m2": 0.27, "shortest_distance_across_A": 3.45, "interface_dipole_eV": -0.24, "alignment": "straddling (type I), with the lower conduction edge in MoSe₂ and the higher valence edge in MoSe₂"}, "standard_errors": {}, "definitions": {"valence_offset_eV": "The film's valence edge less the substrate's.", "conduction_offset_eV": "The film's conduction edge less the substrate's.", "work_of_separation_J_per_m2": "The energy to part the interface into two relaxed slabs, with the film still strained.", "shortest_distance_across_A": "The shortest distance between an atom of the substrate and one of the film.", "interface_dipole_eV": "How far joining raises the film's levels against the substrate's, from where a common vacuum level puts them."}, "search": ["the learned potential PET-MAD, with D3's dispersion, relaxed 32 placings, and has a work of separation of 0.30 J/m² for this one", "MoSe₂ ends, before relaxing and in one cell of its face, in Se, Mo at 1.7 Å", "BaSi₂O₅ ends, before relaxing and in one cell of its face, in Ba, O₂ at 0.6 Å, Si₂O at 1.8 Å, O₂ at 2.4 Å"], "other_endings": [], "bonding": "shortest distance across 3.45 Å (Ba–Se, the film's atom first); contacts within 1.17 times their covalent radii and 0.7 Å of both atoms' shortest: Ba–Se 6.0 per nm² at 3.45–3.67 Å", "structure": {"cell_A": [[-1.655, 8.6, 0.0], [-6.62, -5.733, 0.0], [0.0, 0.0, 60.48]], "symbols": "Se Mo Se Se Mo Se Se Mo Se Se Mo Se Se Mo Se Se Mo Se Se Mo Se Se Mo Se Se Mo Se Se Mo Se Se Mo Se Se Mo Se Se Mo Se Se Mo Se Se Mo Se Se Mo Se Se Mo Se Se Mo Se Se Mo Se Se Mo Se Se Mo Se Se Mo Se Se Mo Se Se Mo Se Se Mo Se Se Mo Se Se Mo Se Se Mo Se Ba O O O Si Si O O O O Si Si O O O Ba Ba O O O Si Si O O O O Si Si O O O Ba Ba O O O Si Si O O O O Si Si O O O Ba Ba O O O Si Si O O O O Si Si O O O Ba Ba O O O Si Si O O O O Si Si O O O Ba Ba O O O Si Si O O O O Si Si O O O Ba", "substrate_atoms": 84, "positions_from_the_learned_potential_A": [[-3.31, -1.91, 7.66], [-4.96, -0.96, 9.31], [-3.31, -1.91, 10.96], [-4.96, -0.96, 14.25], [-3.31, -1.91, 15.9], [-4.96, -0.96, 17.56], [-3.31, -1.91, 20.81], [-4.96, -0.96, 22.47], [-3.31, -1.91, 24.13], [-4.99, -0.96, 27.38], [-3.33, -1.93, 29.03], [-5.0, -0.97, 30.66], [-4.96, 0.96, 7.66], [-6.62, 1.91, 9.31], [-4.96, 0.95, 10.96], [-6.62, 1.91, 14.25], [-4.96, 0.96, 15.9], [-6.62, 1.91, 17.56], [-4.96, 0.96, 20.81], [-6.62, 1.91, 22.47], [-4.96, 0.96, 24.13], [-6.64, 1.91, 27.38], [-4.98, 0.95, 29.02], [-6.63, 1.92, 30.66], [-1.65, 0.96, 7.66], [-3.31, 1.91, 9.31], [-1.65, 0.95, 10.96], [-3.31, 1.91, 14.25], [-1.66, 0.96, 15.9], [-3.31, 1.91, 17.56], [-1.66, 0.96, 20.81], [-3.31, 1.91, 22.47], [-1.66, 0.96, 24.13], [-3.33, 1.91, 27.38], [-1.67, 0.96, 29.04], [-3.33, 1.91, 30.69], [-3.31, 3.82, 7.66], [-4.96, 4.78, 9.31], [-3.31, 3.82, 10.96], [-4.96, 4.78, 14.25], [-3.31, 3.82, 15.9], [-4.96, 4.78, 17.56], [-3.31, 3.82, 20.81], [-4.96, 4.78, 22.47], [-3.31, 3.82, 24.13], [-4.99, 4.77, 27.38], [-3.35, 3.82, 29.04], [-5.0, 4.77, 30.7], [-6.62, 3.82, 7.66], [-6.62, -3.82, 9.31], [-6.62, 3.82, 10.96], [-6.62, -3.82, 14.25], [-6.62, 3.82, 15.9], [-6.62, -3.82, 17.56], [-6.62, 3.82, 20.81], [-6.62, -3.82, 22.47], [-6.62, 3.82, 24.13], [-6.65, -3.83, 27.37], [-6.65, 3.84, 29.03], [-6.65, -3.82, 30.7], [-6.62, -1.91, 7.66], [-1.65, 4.78, 9.31], [-6.62, -1.91, 10.96], [-1.66, 4.78, 14.25], [-6.62, -1.91, 15.9], [-1.66, 4.78, 17.56], [-6.62, -1.91, 20.81], [-1.66, 4.78, 22.47], [-6.62, -1.91, 24.13], [-1.69, 4.77, 27.38], [-6.65, -1.93, 29.03], [-1.68, 4.76, 30.68], [-1.65, 6.69, 7.66], [-1.65, -0.96, 9.31], [-1.65, 6.69, 10.96], [-1.66, -0.96, 14.25], [-1.66, 6.69, 15.9], [-1.66, -0.96, 17.56], [-1.66, 6.69, 20.81], [-1.66, -0.96, 22.47], [-1.66, 6.69, 24.13], [-1.68, -0.96, 27.38], [-1.68, 6.68, 29.03], [-1.67, -0.96, 30.68], [-6.88, -3.4, 52.82], [-1.68, 4.45, 52.43], [-2.68, 1.54, 52.43], [-1.96, 6.93, 51.44], [-7.58, 2.44, 51.15], [-1.95, 5.34, 51.15], [-5.93, -2.24, 50.6], [-0.22, 0.82, 50.6], [-1.05, 5.14, 49.79], [-6.75, 2.03, 49.8], [-1.14, 1.02, 49.26], [-6.77, -1.83, 49.26], [-1.13, 2.63, 48.95], [-6.0, -1.43, 47.94], [-4.92, 1.67, 47.94], [-7.69, 0.88, 47.33], [-6.69, -3.47, 46.15], [-1.75, 4.57, 45.54], [-2.83, 1.47, 45.54], [-6.61, 0.51, 44.53], [-6.62, 2.12, 44.21], [-0.99, 4.98, 44.21], [-6.71, -2.0, 43.69], [-1.0, 1.11, 43.69], [-1.83, 5.41, 42.88], [-7.54, 2.3, 42.88], [-0.16, 0.68, 42.36], [-5.79, -2.18, 42.36], [-5.78, -3.79, 42.04], [-6.14, -1.39, 41.03], [-5.06, 1.7, 41.03], [-7.52, 0.83, 40.42], [-6.86, -3.42, 39.24], [-1.66, 4.54, 38.66], [-2.72, 1.45, 38.66], [-1.98, 6.93, 37.65], [-7.61, 2.47, 37.33], [-2.0, 5.32, 37.33], [-5.95, -2.26, 36.8], [-0.23, 0.85, 36.79], [-1.07, 5.12, 36.0], [-6.76, 2.04, 36.0], [-1.13, 1.04, 35.43], [-6.77, -1.85, 35.44], [-1.15, 2.64, 35.15], [-6.01, -1.32, 34.16], [-5.0, 1.61, 34.15], [-7.75, 0.89, 33.77], [-4.4, 3.76, 52.82], [-4.16, -2.72, 52.43], [-6.82, 2.97, 52.43], [-4.44, -0.23, 51.44], [-3.44, 1.01, 51.15], [-4.43, -1.83, 51.15], [-3.44, 4.93, 50.6], [-4.36, 2.26, 50.6], [-3.53, -2.02, 49.79], [-2.62, 0.6, 49.8], [-5.28, 2.45, 49.26], [-4.28, 5.34, 49.26], [-5.27, 4.06, 48.95], [-3.52, 5.74, 47.94], [-0.78, 0.23, 47.94], [-3.55, -0.55, 47.33], [-4.21, 3.69, 46.15], [-4.23, -2.6, 45.54], [-6.97, 2.91, 45.54], [-2.47, -0.93, 44.53], [-2.48, 0.68, 44.21], [-3.47, -2.18, 44.21], [-4.23, 5.17, 43.69], [-5.14, 2.55, 43.69], [-4.31, -1.76, 42.88], [-3.4, 0.87, 42.88], [-4.3, 2.12, 42.36], [-3.31, 4.98, 42.36], [-3.3, 3.37, 42.04], [-3.66, 5.77, 41.03], [-0.92, 0.27, 41.03], [-3.38, -0.61, 40.42], [-4.38, 3.75, 39.24], [-4.13, -2.62, 38.66], [-6.86, 2.87, 38.66], [-4.46, -0.23, 37.65], [-3.47, 1.04, 37.32], [-4.47, -1.84, 37.33], [-3.47, 4.9, 36.79], [-4.37, 2.28, 36.79], [-3.55, -2.03, 36.0], [-2.62, 0.63, 36.0], [-5.28, 2.48, 35.43], [-4.31, 5.31, 35.44], [-5.32, 4.08, 35.17], [-3.55, 5.82, 34.15], [-0.86, 0.16, 34.16], [-3.58, -0.52, 33.77]], "relaxed_positions_A": [[-3.31, -1.91, 7.66], [-4.96, -0.96, 9.31], [-3.31, -1.91, 10.96], [-4.96, -0.96, 14.25], [-3.31, -1.91, 15.9], [-4.96, -0.96, 17.56], [-3.31, -1.91, 20.81], [-4.96, -0.96, 22.47], [-3.31, -1.91, 24.13], [-4.98, -0.96, 27.38], [-3.32, -1.92, 29.04], [-4.99, -0.96, 30.67], [-4.96, 0.96, 7.66], [-6.62, 1.91, 9.31], [-4.96, 0.95, 10.96], [-6.62, 1.91, 14.25], [-4.96, 0.96, 15.9], [-6.62, 1.91, 17.56], [-4.96, 0.96, 20.81], [-6.62, 1.91, 22.47], [-4.96, 0.96, 24.13], [-6.63, 1.91, 27.38], [-4.97, 0.95, 29.03], [-6.62, 1.92, 30.67], [-1.65, 0.96, 7.66], [-3.31, 1.91, 9.31], [-1.65, 0.95, 10.96], [-3.31, 1.91, 14.25], [-1.66, 0.96, 15.9], [-3.31, 1.91, 17.56], [-1.66, 0.96, 20.81], [-3.31, 1.91, 22.47], [-1.66, 0.96, 24.13], [-3.32, 1.91, 27.38], [-1.66, 0.96, 29.04], [-3.32, 1.91, 30.7], [-3.31, 3.82, 7.66], [-4.96, 4.78, 9.31], [-3.31, 3.82, 10.96], [-4.96, 4.78, 14.25], [-3.31, 3.82, 15.9], [-4.96, 4.78, 17.56], [-3.31, 3.82, 20.81], [-4.96, 4.78, 22.47], [-3.31, 3.82, 24.13], [-4.98, 4.78, 27.38], [-3.33, 3.82, 29.05], [-4.98, 4.78, 30.71], [-6.62, 3.82, 7.66], [-6.62, -3.82, 9.31], [-6.62, 3.82, 10.96], [-6.62, -3.82, 14.25], [-6.62, 3.82, 15.9], [-6.62, -3.82, 17.56], [-6.62, 3.82, 20.81], [-6.62, -3.82, 22.47], [-6.62, 3.82, 24.13], [-6.64, -3.83, 27.38], [-6.64, 3.83, 29.04], [-6.63, -3.82, 30.71], [-6.62, -1.91, 7.66], [-1.65, 4.78, 9.31], [-6.62, -1.91, 10.96], [-1.66, 4.78, 14.25], [-6.62, -1.91, 15.9], [-1.66, 4.78, 17.56], [-6.62, -1.91, 20.81], [-1.66, 4.78, 22.47], [-6.62, -1.91, 24.13], [-1.68, 4.77, 27.38], [-6.64, -1.92, 29.04], [-1.67, 4.76, 30.69], [-1.65, 6.69, 7.66], [-1.65, -0.96, 9.31], [-1.65, 6.69, 10.96], [-1.66, -0.96, 14.25], [-1.66, 6.69, 15.9], [-1.66, -0.96, 17.56], [-1.66, 6.69, 20.81], [-1.66, -0.96, 22.47], [-1.66, 6.69, 24.13], [-1.67, -0.96, 27.39], [-1.67, 6.68, 29.04], [-1.66, -0.96, 30.69], [-6.87, -3.4, 52.82], [-1.67, 4.45, 52.43], [-2.68, 1.54, 52.43], [-1.96, 6.93, 51.44], [-7.57, 2.44, 51.15], [-1.94, 5.34, 51.15], [-5.92, -2.24, 50.6], [-0.22, 0.82, 50.6], [-1.05, 5.14, 49.79], [-6.75, 2.03, 49.8], [-1.13, 1.02, 49.27], [-6.76, -1.83, 49.27], [-1.13, 2.63, 48.95], [-6.0, -1.43, 47.94], [-4.91, 1.67, 47.94], [-7.68, 0.88, 47.33], [-6.68, -3.47, 46.15], [-1.75, 4.57, 45.54], [-2.83, 1.47, 45.54], [-6.6, 0.51, 44.53], [-6.61, 2.12, 44.21], [-0.99, 4.98, 44.21], [-6.7, -2.0, 43.69], [-1.0, 1.11, 43.69], [-1.82, 5.41, 42.88], [-7.53, 2.3, 42.88], [-0.16, 0.68, 42.36], [-5.79, -2.18, 42.36], [-5.77, -3.79, 42.04], [-6.14, -1.39, 41.03], [-5.05, 1.7, 41.03], [-7.51, 0.83, 40.42], [-6.85, -3.42, 39.24], [-1.65, 4.54, 38.63], [-2.72, 1.45, 38.64], [-2.01, 6.94, 37.6], [-7.61, 2.47, 37.31], [-2.0, 5.33, 37.31], [-5.95, -2.27, 36.78], [-0.22, 0.86, 36.77], [-1.06, 5.13, 35.98], [-6.76, 2.04, 35.98], [-1.13, 1.05, 35.43], [-6.78, -1.86, 35.43], [-1.18, 2.65, 35.14], [-6.01, -1.34, 34.15], [-5.0, 1.6, 34.14], [-7.75, 0.89, 33.78], [-4.39, 3.76, 52.82], [-4.16, -2.72, 52.43], [-6.81, 2.97, 52.43], [-4.44, -0.23, 51.44], [-3.44, 1.01, 51.15], [-4.42, -1.83, 51.15], [-3.44, 4.93, 50.6], [-4.35, 2.26, 50.6], [-3.53, -2.02, 49.79], [-2.61, 0.6, 49.8], [-5.27, 2.45, 49.27], [-4.28, 5.34, 49.27], [-5.27, 4.06, 48.95], [-3.52, 5.74, 47.94], [-0.78, 0.23, 47.94], [-3.54, -0.55, 47.33], [-4.2, 3.69, 46.15], [-4.23, -2.6, 45.54], [-6.97, 2.91, 45.54], [-2.46, -0.93, 44.53], [-2.48, 0.68, 44.21], [-3.47, -2.18, 44.21], [-4.22, 5.16, 43.69], [-5.13, 2.54, 43.69], [-4.3, -1.76, 42.88], [-3.39, 0.86, 42.88], [-4.3, 2.12, 42.36], [-3.3, 4.98, 42.36], [-3.29, 3.37, 42.04], [-3.66, 5.77, 41.03], [-0.92, 0.27, 41.03], [-3.37, -0.61, 40.42], [-4.37, 3.75, 39.24], [-4.13, -2.62, 38.64], [-6.85, 2.87, 38.63], [-4.48, -0.22, 37.61], [-3.48, 1.04, 37.31], [-4.47, -1.84, 37.31], [-3.47, 4.89, 36.77], [-4.37, 2.29, 36.77], [-3.54, -2.03, 35.98], [-2.62, 0.62, 35.99], [-5.28, 2.48, 35.42], [-4.31, 5.3, 35.42], [-5.33, 4.08, 35.15], [-3.55, 5.82, 34.14], [-0.86, 0.17, 34.15], [-3.58, -0.52, 33.79]], "largest_force_eV_per_A": 0.059}, "run_times": ["structure search with the learned potential PET-MAD and D3 (180 atoms): 434 s on 16 vCPUs (AMD EPYC).", "r²SCAN+rVV10 potentials and edges of a bulk crystal in our DFT code, 2 runs (6 to 32 atoms): 5 to 9 s each on 16 vCPUs (AMD EPYC).", "HSE06 band edges of a bulk crystal in our DFT code (6 atoms): 9 s on 16 vCPUs (AMD EPYC).", "HSE06 band edges of a bulk crystal in our DFT code (32 atoms): 20 s on 60 vCPUs (Intel Xeon).", "r²SCAN+rVV10 relaxation of a slab in our DFT code, 3 runs (84 to 180 atoms): 77 to 485 s each on 16 vCPUs (AMD EPYC).", "r²SCAN+rVV10 single point of a slab in our DFT code, 3 runs (84 to 180 atoms): 94 to 688 s each on 16 vCPUs (AMD EPYC, Intel Xeon)."]}